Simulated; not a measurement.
{"material": "Fm-3m HgF₂(111) on Pnma BaCO₃(100)", "family": "junctions of semiconductors and insulators", "design": {"substrate": "BaCO3", "film": "HgF2", "fit": 1}, "method": "One abrupt interface between two stoichiometric slabs in vacuum, at 0 K, with the film strained to the substrate. Indices are on the axes of each space group's standard setting. Each crystal was relaxed beforehand in r²SCAN+rVV10 in VASP. The learned potential PET-MAD ranked its faces and endings, and with D3 chose the arrangement, and but for magnetic metals and some other magnets set the film's thinning and inner displacements and each slab's far face, which DFT holds as they are. r²SCAN+rVV10 in our DFT code (PAW, 480 eV, dipole correction) relaxed up to 6 Å on each side of the interface, and the same atoms of each slab alone, for up to three pairs of endings. The values are those of the pair with the highest work of separation less the cost of its two cuts, which is the potential's less what the bare slabs gain in DFT. Band edges are those of the unstrained bulk crystals in HSE06, plus any spin–orbit shift from r²SCAN in VASP, lined up by the atoms' potentials in each slab's middle, and followed to the interface along any field there.", "check_against_measurements": {"summary": "The valence offsets were compared with published measurements on 103 pairs, whatever face was measured, and the conduction offsets on 40, many of them derived from measured gaps. They were 0.91 and 0.93 eV off (root mean square). Half of the valence offsets were within 0.38 eV, but 19 missed by over 1 eV, and the worst by 3.9 eV. Sorted afterwards, those with a face that is said to be made neutral by a partly filled plane, or with a warning of a field, did no better than predicting no change, and those with a gap of over 6 eV were about 1.2 eV off. The work and the dipole are unchecked. About a fifth of the library was added after this comparison: most of its magnets, ordered alloys and semimetals, every crystal of over 24 atoms, and those with Pr, Nd or a noble gas.", "properties": {"valence offset": {"bar": "missed, with a mean error in a change of 0.92 eV, against a bar of 0.35 and 1.76 for predicting no change", "least_change_taken_as_resolved": "0.95 eV"}, "conduction offset": {"bar": "missed, with a mean error in a change of 0.70 eV, against a bar of 0.35 and 1.42 for predicting no change", "least_change_taken_as_resolved": "0.95 eV"}}}, "known_limit": "Our DFT code often warns that a k-mesh, which is shifted off Γ, lacks the crystal's symmetry. For 107 bulk crystals with that warning, the HSE06 gaps were within 0.1 eV of VASP's. Its effect on the slabs is untested.", "warnings": ["Nothing tests how far the two crystals would react in time, or whether this interface could be grown. Other faces, endings or oxygen contents can give very different values."], "caution": "Some of these results are doubtful; see the notes after them.", "substrate": {"formula": "BaCO3", "space_group": "Pnma", "lattice_lengths_A": [6.271, 5.323, 8.919], "face": "(100)", "cells_in_the_ending": 1, "outer_planes_before_relaxing": "CO₃, Ba₂ at 1.0 Å, CO₃ at 2.1 Å", "on_the_relaxed_bare_face": "each element's outermost atom lies at a depth of 0.0 Å for C, 0.0 Å for O and 0.9 Å for Ba", "hse06_gap_eV": 6.26, "r2scan_rvv10_gap_without_spin_orbit_coupling_eV": 4.91, "spin_orbit_coupling_included": true, "bare_ionisation_energy_eV": 6.85, "bare_electron_affinity_eV": 0.59}, "film": {"formula": "HgF2", "space_group": "Fm-3m", "lattice_lengths_A": [5.54, 5.54, 5.54], "face": "(111)", "cells_in_the_ending": 1, "outer_planes_before_relaxing": "F, Hg at 0.8 Å, F at 1.6 Å", "on_the_relaxed_bare_face": "each element's outermost atom lies at a depth of 0.0 Å for F and 0.8 Å for Hg", "note": "The lattice lengths are the unstrained crystal's, and the bare levels the strained film's.", "hse06_gap_eV": 2.48, "r2scan_rvv10_gap_without_spin_orbit_coupling_eV": 1.44, "spin_orbit_coupling_included": true, "bare_ionisation_energy_eV": 8.64, "bare_electron_affinity_eV": 6.15}, "fit": "7 cells of HgF₂(111) on 2 of BaCO₃(100), with [12-3] along [011], in 94.9 Å² and 267 atoms; the film is strained by +2.7% and −0.6% in the plane and −1.4% along its normal", "values": {"valence_offset_eV": -1.47, "conduction_offset_eV": -5.25, "work_of_separation_J_per_m2": 0.8, "shortest_distance_across_A": 2.11, "interface_dipole_eV": 0.32, "alignment": "staggered (type II), with the lower conduction edge in HgF₂ and the higher valence edge in BaCO₃"}, "standard_errors": {"valence_offset_eV": 0.2, "conduction_offset_eV": 0.2, "interface_dipole_eV": 0.2}, "definitions": {"valence_offset_eV": "The film's valence edge less the substrate's.", "conduction_offset_eV": "The film's conduction edge less the substrate's.", "work_of_separation_J_per_m2": "The energy to part the interface into two relaxed slabs, with the film still strained.", "shortest_distance_across_A": "The shortest distance between an atom of the substrate and one of the film.", "interface_dipole_eV": "How far joining raises the film's levels against the substrate's, from where a common vacuum level puts them.", "standard_errors": "Rough allowances for tied endings, a field in a slab, charge in r²SCAN's bands or a semimetal's gap on the k-mesh. They aren't statistical, and leave out the method's own error."}, "search": ["the learned potential PET-MAD, with D3's dispersion, relaxed 32 placings, and has a work of separation of 0.85 J/m² for this one", "BaCO₃ ends, before relaxing and in one cell of its face, in CO₃, Ba₂ at 1.0 Å, CO₃ at 2.1 Å", "HgF₂ ends, before relaxing and in one cell of its face, in F, Hg at 0.8 Å, F at 1.6 Å"], "other_endings": [], "bonding": "shortest distance across 2.11 Å (Hg–O, the film's atom first); contacts within 1.17 times their covalent radii and 0.7 Å of both atoms' shortest: Hg–O 1.1 per nm² at 2.11 Å, F–Ba 6.3 per nm² at 2.64–2.83 Å", "structure": {"cell_A": [[5.323, 8.919, 0.0], [-5.323, 8.919, 0.0], [0.0, 0.0, 53.76]], "symbols": "O O C O Ba Ba O C O O O O C O Ba Ba O C O O C O O O Ba Ba O C O O O O C O Ba Ba O C O O O O C O Ba Ba O C O O C O O O Ba Ba O C O O O O C O Ba Ba O C O O O O C O Ba Ba O C O O C O O O Ba Ba O C O O O O C O Ba Ba O C O O O O C O Ba Ba O C O O C O O O Ba Ba O C O O F Hg F F Hg F F Hg F F Hg F F Hg F F Hg F F Hg F F Hg F F Hg F F Hg F F Hg F F Hg F F Hg F F Hg F F Hg F F Hg F F Hg F F Hg F F Hg F F Hg F F Hg F F Hg F F Hg F F Hg F F Hg F F Hg F F Hg F F Hg F F Hg F F Hg F F Hg F F Hg F F Hg F F Hg F F Hg F F Hg F F Hg F F Hg F F Hg F F Hg F F Hg F F Hg F F Hg F F Hg F F Hg F F Hg F F Hg F F Hg F F Hg F", "substrate_atoms": 120, "positions_from_the_learned_potential_A": [[0.22, 1.58, 7.03], [-2.88, 10.5, 7.06], [1.33, 2.24, 7.01], [1.34, 3.52, 7.03], [1.33, 8.27, 7.98], [-1.33, 12.5, 7.88], [3.99, 8.02, 8.87], [3.99, 6.72, 8.87], [-0.22, 15.01, 8.86], [2.87, 6.09, 8.85], [0.22, 2.82, 10.07], [-2.87, 11.74, 10.07], [-3.99, 11.1, 10.06], [-3.99, 9.81, 10.11], [1.33, 5.2, 10.99], [-1.33, 9.66, 11.09], [-1.33, 14.26, 12.04], [-1.33, 15.55, 12.09], [-0.21, 16.2, 12.09], [2.87, 7.28, 12.09], [1.33, 2.28, 13.15], [0.21, 1.63, 13.15], [-2.87, 10.55, 13.15], [1.33, 3.58, 13.2], [1.33, 8.17, 14.16], [-1.33, 12.63, 14.21], [3.99, 8.04, 15.18], [3.99, 6.74, 15.23], [-0.21, 15.01, 15.23], [2.87, 6.09, 15.23], [0.21, 2.82, 16.28], [-2.87, 11.74, 16.28], [-3.99, 11.1, 16.28], [-3.99, 9.8, 16.33], [1.33, 5.21, 17.3], [-1.33, 9.67, 17.35], [-1.33, 14.26, 18.31], [-1.33, 15.55, 18.36], [-0.21, 16.2, 18.36], [2.87, 7.28, 18.36], [0.21, 1.63, 19.42], [-2.87, 10.55, 19.42], [1.33, 2.28, 19.42], [1.34, 3.57, 19.44], [1.34, 8.15, 20.55], [-1.34, 12.66, 20.54], [3.98, 8.04, 21.59], [3.97, 6.75, 21.61], [-0.23, 15.02, 21.59], [2.86, 6.1, 21.61], [-3.94, 11.09, 22.54], [0.27, 2.77, 22.36], [-2.84, 11.76, 22.59], [-3.91, 9.81, 22.7], [1.23, 5.06, 23.84], [-1.23, 9.73, 23.7], [-1.33, 14.25, 24.84], [-1.34, 15.54, 24.8], [-0.22, 16.19, 24.81], [2.87, 7.26, 24.66], [0.22, 10.5, 7.03], [2.45, 10.5, 7.06], [1.33, 11.16, 7.01], [1.34, 12.44, 7.03], [-4.0, 8.27, 7.98], [-1.33, 3.58, 7.88], [-1.33, 8.02, 8.87], [-1.33, 6.72, 8.87], [-0.22, 6.09, 8.86], [-2.45, 6.09, 8.85], [0.22, 11.74, 10.07], [2.45, 11.74, 10.07], [1.33, 11.1, 10.06], [1.33, 9.81, 10.11], [1.33, 14.12, 10.99], [3.99, 9.66, 11.09], [-1.33, 5.34, 12.04], [-1.33, 6.64, 12.09], [-0.21, 7.28, 12.09], [-2.45, 7.28, 12.09], [1.33, 11.2, 13.15], [0.21, 10.55, 13.15], [2.45, 10.55, 13.15], [1.33, 12.49, 13.2], [-3.99, 8.17, 14.16], [-1.33, 3.71, 14.21], [-1.33, 8.04, 15.18], [-1.33, 6.74, 15.23], [-0.21, 6.09, 15.23], [-2.45, 6.09, 15.23], [0.21, 11.74, 16.28], [2.45, 11.74, 16.28], [1.33, 11.1, 16.28], [1.33, 9.8, 16.33], [1.33, 14.13, 17.3], [3.99, 9.67, 17.35], [-1.33, 5.34, 18.31], [-1.33, 6.64, 18.36], [-0.21, 7.28, 18.36], [-2.45, 7.28, 18.36], [0.21, 10.55, 19.42], [2.45, 10.55, 19.42], [1.33, 11.2, 19.42], [1.33, 12.49, 19.46], [-3.98, 8.18, 20.52], [-1.33, 3.72, 20.5], [-1.3, 8.01, 21.3], [-1.33, 6.73, 21.45], [-0.24, 6.07, 21.66], [-2.44, 6.08, 21.31], [1.42, 11.12, 22.62], [0.3, 11.75, 22.51], [2.52, 11.78, 22.68], [1.43, 9.84, 22.7], [1.31, 14.13, 23.64], [4.11, 9.75, 23.82], [-1.6, 5.55, 24.92], [-1.42, 6.78, 24.43], [-0.28, 7.32, 24.53], [-2.4, 7.33, 23.85], [0.05, 11.36, 46.75], [-0.64, 13.43, 46.01], [-2.15, 11.7, 45.22], [-0.62, 13.39, 43.59], [-2.13, 11.68, 42.84], [0.17, 11.25, 42.05], [-2.11, 11.68, 40.47], [0.17, 11.25, 39.68], [-0.59, 13.37, 38.89], [0.17, 11.25, 37.32], [-0.59, 13.37, 36.53], [-2.11, 11.68, 35.74], [-0.59, 13.37, 34.16], [-2.11, 11.68, 33.37], [0.17, 11.25, 32.59], [-2.15, 11.68, 30.99], [0.16, 11.28, 30.28], [-0.42, 13.46, 29.56], [0.12, 11.33, 27.98], [-0.64, 13.4, 26.98], [-1.88, 11.2, 25.76], [3.1, 8.81, 46.75], [2.4, 10.88, 46.01], [0.89, 9.15, 45.22], [2.42, 10.84, 43.59], [0.91, 9.14, 42.84], [3.21, 8.7, 42.05], [0.93, 9.13, 40.47], [3.21, 8.7, 39.68], [2.45, 10.83, 38.89], [3.21, 8.7, 37.32], [2.45, 10.83, 36.53], [0.93, 9.13, 35.74], [2.45, 10.83, 34.16], [0.93, 9.13, 33.37], [3.21, 8.7, 32.59], [0.94, 9.16, 31.0], [3.24, 8.62, 30.24], [2.54, 10.59, 29.3], [3.9, 9.56, 26.48], [2.26, 11.05, 27.02], [0.91, 9.44, 26.05], [-0.71, 7.54, 46.75], [-1.4, 9.61, 46.01], [-2.91, 7.88, 45.22], [-1.38, 9.57, 43.59], [-2.89, 7.86, 42.84], [-0.59, 7.43, 42.05], [-2.87, 7.85, 40.47], [-0.59, 7.43, 39.68], [-1.35, 9.55, 38.89], [-0.59, 7.43, 37.32], [-1.35, 9.55, 36.53], [-2.87, 7.85, 35.74], [-1.35, 9.55, 34.16], [-2.87, 7.85, 33.37], [-0.59, 7.43, 32.59], [-2.9, 7.76, 30.95], [-0.48, 7.42, 30.24], [-1.37, 9.53, 29.56], [-0.38, 7.63, 27.81], [-1.38, 9.65, 27.27], [-2.75, 7.98, 26.45], [2.34, 4.99, 46.75], [1.64, 7.06, 46.01], [0.13, 5.33, 45.22], [1.66, 7.02, 43.59], [0.15, 5.31, 42.84], [2.45, 4.88, 42.05], [0.17, 5.31, 40.47], [2.45, 4.88, 39.68], [1.69, 7.0, 38.89], [2.45, 4.88, 37.32], [1.69, 7.0, 36.53], [0.17, 5.31, 35.74], [1.69, 7.0, 34.16], [0.17, 5.31, 33.37], [2.45, 4.88, 32.59], [0.24, 5.34, 30.97], [2.5, 4.89, 30.18], [1.79, 7.02, 29.3], [-2.48, 12.81, 28.08], [1.73, 7.44, 26.82], [0.92, 5.33, 26.46], [-1.47, 3.71, 46.75], [-2.16, 5.79, 46.01], [1.65, 12.97, 45.22], [-2.14, 5.74, 43.59], [1.67, 12.96, 42.84], [-1.35, 3.61, 42.05], [1.69, 12.95, 40.47], [-1.35, 3.61, 39.68], [-2.11, 5.73, 38.89], [-1.35, 3.61, 37.32], [-2.11, 5.73, 36.53], [1.69, 12.95, 35.74], [-2.11, 5.73, 34.16], [1.69, 12.95, 33.37], [-1.35, 3.61, 32.59], [1.85, 12.89, 30.93], [-1.34, 3.56, 30.21], [-1.93, 5.76, 29.28], [-1.39, 3.52, 27.72], [-1.78, 5.78, 27.07], [1.23, 12.6, 25.74], [-3.75, 10.09, 46.75], [0.88, 3.24, 46.01], [-0.63, 1.51, 45.22], [0.9, 3.2, 43.59], [-0.61, 1.49, 42.84], [-3.63, 9.98, 42.05], [-0.59, 1.48, 40.47], [-3.63, 9.98, 39.68], [0.93, 3.18, 38.89], [-3.63, 9.98, 37.32], [0.93, 3.18, 36.53], [-0.59, 1.48, 35.74], [0.93, 3.18, 34.16], [-0.59, 1.48, 33.37], [-3.63, 9.98, 32.59], [-0.59, 1.42, 31.01], [-3.68, 9.96, 30.26], [0.78, 3.18, 29.47], [-3.74, 9.96, 27.91], [0.94, 3.08, 27.11], [0.22, 2.75, 25.09], [0.81, 15.18, 46.75], [0.12, 17.25, 46.01], [3.93, 6.6, 45.22], [0.14, 17.21, 43.59], [-1.37, 15.51, 42.84], [0.93, 15.07, 42.05], [-1.35, 15.5, 40.47], [0.93, 15.07, 39.68], [0.17, 17.2, 38.89], [0.93, 15.07, 37.32], [0.17, 17.2, 36.53], [-1.35, 15.5, 35.74], [0.17, 17.2, 34.16], [-1.35, 15.5, 33.37], [0.93, 15.07, 32.59], [-1.36, 15.5, 31.01], [0.99, 15.07, 30.18], [0.13, 17.15, 29.36], [1.15, 14.77, 27.67], [0.37, 16.98, 27.03], [3.8, 6.75, 27.43]], "relaxed_positions_A": [[0.22, 1.58, 7.03], [-2.88, 10.5, 7.06], [1.33, 2.24, 7.01], [1.34, 3.52, 7.03], [1.33, 8.27, 7.98], [-1.33, 12.5, 7.88], [3.99, 8.02, 8.87], [3.99, 6.72, 8.87], [-0.22, 15.01, 8.86], [2.87, 6.09, 8.85], [0.22, 2.82, 10.07], [-2.87, 11.74, 10.07], [-3.99, 11.1, 10.06], [-3.99, 9.81, 10.11], [1.33, 5.2, 10.99], [-1.33, 9.66, 11.09], [-1.33, 14.26, 12.04], [-1.33, 15.55, 12.09], [-0.21, 16.2, 12.09], [2.87, 7.28, 12.09], [1.33, 2.28, 13.15], [0.21, 1.63, 13.15], [-2.87, 10.55, 13.15], [1.33, 3.58, 13.2], [1.33, 8.17, 14.16], [-1.33, 12.63, 14.21], [3.99, 8.04, 15.18], [3.99, 6.74, 15.23], [-0.21, 15.01, 15.23], [2.87, 6.09, 15.23], [0.21, 2.82, 16.28], [-2.87, 11.74, 16.28], [-3.99, 11.1, 16.28], [-3.99, 9.8, 16.33], [1.33, 5.21, 17.3], [-1.33, 9.67, 17.35], [-1.33, 14.26, 18.31], [-1.33, 15.55, 18.36], [-0.21, 16.2, 18.36], [2.87, 7.28, 18.36], [0.21, 1.63, 19.42], [-2.87, 10.55, 19.42], [1.33, 2.28, 19.42], [1.33, 3.57, 19.45], [1.34, 8.16, 20.5], [-1.34, 12.65, 20.49], [3.98, 8.04, 21.6], [3.97, 6.75, 21.62], [-0.24, 15.02, 21.58], [2.85, 6.1, 21.64], [-3.94, 11.09, 22.53], [0.27, 2.77, 22.36], [-2.84, 11.77, 22.58], [-3.91, 9.81, 22.68], [1.21, 5.06, 23.76], [-1.22, 9.76, 23.6], [-1.36, 14.22, 24.85], [-1.35, 15.51, 24.8], [-0.21, 16.14, 24.82], [2.88, 7.25, 24.65], [0.22, 10.5, 7.03], [2.45, 10.5, 7.06], [1.33, 11.16, 7.01], [1.34, 12.44, 7.03], [-4.0, 8.27, 7.98], [-1.33, 3.58, 7.88], [-1.33, 8.02, 8.87], [-1.33, 6.72, 8.87], [-0.22, 6.09, 8.86], [-2.45, 6.09, 8.85], [0.22, 11.74, 10.07], [2.45, 11.74, 10.07], [1.33, 11.1, 10.06], [1.33, 9.81, 10.11], [1.33, 14.12, 10.99], [3.99, 9.66, 11.09], [-1.33, 5.34, 12.04], [-1.33, 6.64, 12.09], [-0.21, 7.28, 12.09], [-2.45, 7.28, 12.09], [1.33, 11.2, 13.15], [0.21, 10.55, 13.15], [2.45, 10.55, 13.15], [1.33, 12.49, 13.2], [-3.99, 8.17, 14.16], [-1.33, 3.71, 14.21], [-1.33, 8.04, 15.18], [-1.33, 6.74, 15.23], [-0.21, 6.09, 15.23], [-2.45, 6.09, 15.23], [0.21, 11.74, 16.28], [2.45, 11.74, 16.28], [1.33, 11.1, 16.28], [1.33, 9.8, 16.33], [1.33, 14.13, 17.3], [3.99, 9.67, 17.35], [-1.33, 5.34, 18.31], [-1.33, 6.64, 18.36], [-0.21, 7.28, 18.36], [-2.45, 7.28, 18.36], [0.21, 10.55, 19.42], [2.45, 10.55, 19.42], [1.33, 11.2, 19.42], [1.33, 12.49, 19.47], [-3.99, 8.17, 20.47], [-1.33, 3.72, 20.46], [-1.3, 8.02, 21.33], [-1.33, 6.74, 21.47], [-0.24, 6.09, 21.68], [-2.44, 6.09, 21.36], [1.44, 11.13, 22.6], [0.32, 11.76, 22.49], [2.55, 11.78, 22.69], [1.44, 9.84, 22.67], [1.33, 14.14, 23.56], [4.12, 9.74, 23.76], [-1.58, 5.56, 24.93], [-1.4, 6.82, 24.48], [-0.27, 7.36, 24.62], [-2.38, 7.36, 23.9], [0.05, 11.34, 46.66], [-0.65, 13.41, 45.92], [-2.16, 11.68, 45.14], [-0.63, 13.37, 43.5], [-2.14, 11.67, 42.75], [0.16, 11.23, 41.96], [-2.12, 11.66, 40.38], [0.16, 11.23, 39.6], [-0.6, 13.36, 38.81], [0.16, 11.23, 37.23], [-0.6, 13.36, 36.44], [-2.12, 11.66, 35.65], [-0.6, 13.36, 34.08], [-2.12, 11.66, 33.29], [0.16, 11.23, 32.5], [-2.16, 11.65, 30.93], [0.15, 11.25, 30.21], [-0.45, 13.43, 29.6], [0.13, 11.33, 27.94], [-0.64, 13.39, 26.93], [-1.85, 11.16, 25.77], [3.09, 8.79, 46.66], [2.39, 10.86, 45.92], [0.88, 9.13, 45.14], [2.42, 10.82, 43.5], [0.9, 9.12, 42.75], [3.2, 8.68, 41.96], [0.92, 9.11, 40.38], [3.2, 8.68, 39.6], [2.44, 10.81, 38.81], [3.2, 8.68, 37.23], [2.44, 10.81, 36.44], [0.92, 9.11, 35.65], [2.44, 10.81, 34.08], [0.92, 9.11, 33.29], [3.2, 8.68, 32.5], [0.95, 9.12, 30.93], [3.23, 8.59, 30.13], [2.51, 10.53, 29.25], [3.91, 9.51, 26.47], [2.27, 11.04, 26.97], [0.93, 9.48, 26.01], [-0.71, 7.52, 46.66], [-1.41, 9.59, 45.92], [-2.92, 7.86, 45.14], [-1.39, 9.55, 43.5], [-2.9, 7.84, 42.75], [-0.6, 7.41, 41.96], [-2.88, 7.84, 40.38], [-0.6, 7.41, 39.6], [-1.36, 9.53, 38.81], [-0.6, 7.41, 37.23], [-1.36, 9.53, 36.44], [-2.88, 7.84, 35.65], [-1.36, 9.53, 34.08], [-2.88, 7.84, 33.29], [-0.6, 7.41, 32.5], [-2.89, 7.72, 30.88], [-0.49, 7.4, 30.15], [-1.39, 9.49, 29.51], [-0.36, 7.63, 27.76], [-1.37, 9.6, 27.2], [-2.8, 7.92, 26.54], [2.33, 4.97, 46.66], [1.63, 7.04, 45.92], [0.12, 5.31, 45.14], [1.66, 7.0, 43.5], [0.14, 5.3, 42.75], [2.44, 4.86, 41.96], [0.16, 5.29, 40.38], [2.44, 4.86, 39.6], [1.68, 6.99, 38.81], [2.44, 4.86, 37.23], [1.68, 6.99, 36.44], [0.16, 5.29, 35.65], [1.68, 6.99, 34.08], [0.16, 5.29, 33.29], [2.44, 4.86, 32.5], [0.22, 5.31, 30.93], [2.49, 4.88, 30.11], [1.76, 6.97, 29.25], [-2.46, 12.79, 28.05], [1.72, 7.43, 26.73], [0.92, 5.31, 26.45], [-1.47, 3.7, 46.66], [-2.17, 5.77, 45.92], [1.65, 12.95, 45.14], [-2.15, 5.73, 43.5], [1.66, 12.94, 42.75], [-1.36, 3.59, 41.96], [1.68, 12.93, 40.38], [-1.36, 3.59, 39.6], [-2.12, 5.71, 38.81], [-1.36, 3.59, 37.23], [-2.12, 5.71, 36.44], [1.68, 12.93, 35.65], [-2.12, 5.71, 34.08], [1.68, 12.93, 33.29], [-1.36, 3.59, 32.5], [1.87, 12.86, 30.86], [-1.34, 3.51, 30.13], [-1.91, 5.71, 29.18], [-1.37, 3.43, 27.68], [-1.79, 5.7, 27.02], [1.28, 12.67, 25.76], [-3.76, 10.07, 46.66], [0.87, 3.22, 45.92], [-0.64, 1.49, 45.14], [0.89, 3.18, 43.5], [-0.62, 1.47, 42.75], [-3.64, 9.96, 41.96], [-0.6, 1.46, 40.38], [-3.64, 9.96, 39.6], [0.92, 3.16, 38.81], [-3.64, 9.96, 37.23], [0.92, 3.16, 36.44], [-0.6, 1.46, 35.65], [0.92, 3.16, 34.08], [-0.6, 1.46, 33.29], [-3.64, 9.96, 32.5], [-0.6, 1.39, 30.95], [-3.68, 9.95, 30.18], [0.78, 3.19, 29.42], [-3.74, 9.95, 27.87], [0.99, 3.07, 27.05], [0.22, 2.75, 25.07], [0.81, 15.16, 46.66], [0.11, 17.23, 45.92], [3.93, 6.58, 45.14], [0.13, 17.19, 43.5], [-1.38, 15.49, 42.75], [0.92, 15.06, 41.96], [-1.36, 15.48, 40.38], [0.92, 15.06, 39.6], [0.16, 17.18, 38.81], [0.92, 15.06, 37.23], [0.16, 17.18, 36.44], [-1.36, 15.48, 35.65], [0.16, 17.18, 34.08], [-1.36, 15.48, 33.29], [0.92, 15.06, 32.5], [-1.38, 15.5, 30.94], [0.99, 15.05, 30.1], [0.12, 17.14, 29.33], [1.11, 14.74, 27.71], [0.33, 16.95, 27.0], [3.76, 6.74, 27.49]], "largest_force_eV_per_A": 0.089}, "notes_on_the_results": {"warnings": ["The slab of BaCO₃ carries a field, by which its levels are put 0.30 eV higher at the interface than in its middle. The values are less sure for that.", "In r²SCAN's narrower gaps the two crystals' bands overlap, so charge that passes between them may make the offsets too small.", "The joined cell has rearranged, moving an atom of F in HgF₂ by 1.9 Å, and another search could end elsewhere.", "The crystals have begun to react or mix, and the values include that. These atoms have lost at least half of their shortest bonds to their own crystal, and are bonded to the other: 1 F of HgF₂ (from Hg to Ba)."]}, "run_times": ["structure search with the learned potential PET-MAD and D3 (267 atoms): 1,113 s on 16 vCPUs (AMD EPYC).", "r²SCAN+rVV10 potentials and edges of a bulk crystal in our DFT code, 2 runs (3 to 20 atoms): 5 to 6 s each on 16 vCPUs (AMD EPYC).", "HSE06 band edges of a bulk crystal in our DFT code, 2 runs (3 to 20 atoms): 7 to 8 s each on 16 vCPUs (AMD EPYC).", "r²SCAN+rVV10 relaxation of a slab in our DFT code, 3 runs (120 to 267 atoms): 94 to 2,276 s each on 16 vCPUs (Intel Xeon).", "r²SCAN+rVV10 single point of a slab in our DFT code, 3 runs (120 to 267 atoms): 57 to 383 s each on 16 vCPUs (Intel Xeon)."]}